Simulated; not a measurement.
{"material": "P4/mmm PdHg(110) on Pnma GeS(100)", "family": "metals on semiconductors and insulators", "design": {"substrate": "GeS", "film": "PdHg", "fit": 1}, "method": "One abrupt interface between two stoichiometric slabs in vacuum, at 0 K, with the film strained to the substrate. Indices are on the axes of each space group's standard setting. Each crystal was relaxed beforehand in r²SCAN+rVV10 in VASP. The learned potential PET-MAD ranked its faces and endings, and with D3 chose the arrangement, and but for magnetic metals and some other magnets set the film's thinning and inner displacements and each slab's far face, which DFT holds as they are. r²SCAN+rVV10 in our DFT code (PAW, 480 eV, dipole correction) relaxed up to 6 Å on each side of the interface, and the same atoms of each slab alone, for up to three pairs of endings. The values are those of the pair with the highest work of separation less the cost of its two cuts, which is the potential's less what the bare slabs gain in DFT. Band edges are those of the unstrained bulk crystals in HSE06, plus any spin–orbit shift from r²SCAN in VASP, lined up by the atoms' potentials in each slab's middle, and followed to the interface along any field there.", "check_against_measurements": {"summary": "The barriers were compared with published measurements on 249 pairs, whatever face was measured and with a pair's two barriers related by its measured gap, and were 0.45 eV off for electrons and 0.53 for holes (root mean square), with the largest misses on wide gaps. Their differences between two substrates under one metal beat predicting none, though for electrons only narrowly without the gaps of over 5 eV, but those between two metals on one substrate didn't: they were 0.44 eV off against 0.38, though 70% of those measured at 0.2 eV or more had the right sign. The works were compared with those of 62 pairs, mostly from liquid drops on ceramics or glass and then raised by 28% (the median by which the solid metals' calculated surface energies exceed their liquids' measured surface tensions), and were 0.76 J/m² too high on average, most of all on nitrides, SiC and diamond, and their differences were worse than predicting none (1.04 against 0.54 J/m²). The dipole is unchecked. Where two metals' barriers were calculated to differ by 0.65 eV or more, the measured difference was typically a third of that, so a ranking of metals is the calculation's, and may not hold in real contacts. The 25 electron barriers that were calculated at 0.6 eV or less, with 1.5 eV or more for holes, were 0.5 eV too low on average. About a fifth of the library was added after this comparison: most of its magnets, ordered alloys and semimetals, every crystal of over 24 atoms, and those with Pr, Nd or a noble gas. Eleven electron barriers with those metals, seven of them Cr's, were then 0.77 eV off, or 0.43 without Cr on BN, which was 2.2 eV too low. Three more were stopped unfinished.", "properties": {"electron barrier": {"bar": "missed, with an error in a change of substrate of 0.63 eV, against a bar of 0.40 and 1.31 for predicting no change", "least_change_taken_as_resolved": "0.65 eV"}, "hole barrier": {"bar": "missed, with an error in a change of substrate of 0.80 eV, against a bar of 0.40 and 1.71 for predicting no change", "least_change_taken_as_resolved": "0.8 eV"}}, "failed": {"a barrier's change between two metals on one substrate": "an error of 0.44 eV, against a bar of 0.40 and 0.38 for predicting no change", "work of separation": "an error in a change of 1.04 J/m², against a bar of 0.45 and 0.54 for predicting no change"}}, "known_limit": "Against measurements of liquid metals on crystals with a gap, this method's works of separation did worse than predicting no change. They are those of ideal, clean faces, and can be many times the measured ones, above all on diamond, SiC and nitrides.", "warnings": ["Nothing tests how far the two crystals would react in time, or whether this interface could be grown. Other faces, endings or oxygen contents can give very different values."], "substrate": {"formula": "GeS", "space_group": "Pnma", "lattice_lengths_A": [10.519, 3.602, 4.409], "face": "(100)", "cells_in_the_ending": 1, "outer_planes_before_relaxing": "GeS, GeS at 2.5 Å", "on_the_relaxed_bare_face": "each element's outermost atom lies at a depth of 0.0 Å for Ge and 0.3 Å for S", "hse06_gap_eV": 1.69, "r2scan_rvv10_gap_without_spin_orbit_coupling_eV": 1.3, "spin_orbit_coupling_included": true, "bare_ionisation_energy_eV": 5.16, "bare_electron_affinity_eV": 3.47}, "film": {"formula": "PdHg", "space_group": "P4/mmm", "lattice_lengths_A": [3.03, 3.03, 3.791], "face": "(110)", "cells_in_the_ending": 1, "outer_planes_before_relaxing": "PdHg, PdHg at 2.1 Å", "on_the_relaxed_bare_face": "each element's outermost atom lies at a depth of 0.0 Å for Hg and 0.4 Å for Pd", "note": "The lattice lengths are the unstrained crystal's, and the bare levels the strained film's.", "bare_work_function_eV": 4.55}, "fit": "1 cell of PdHg(110) on 1 of GeS(100), with [001] along [010], in 15.9 Å² and 32 atoms; the film is strained by +2.9% and −5.0% in the plane and +2.1% along its normal", "values": {"electron_barrier_eV": 0.78, "hole_barrier_eV": 0.91, "work_of_separation_J_per_m2": 1.17, "shortest_distance_across_A": 2.49, "interface_dipole_eV": 0.3}, "standard_errors": {}, "definitions": {"electron_barrier_eV": "The substrate's conduction edge less the Fermi level.", "hole_barrier_eV": "The Fermi level less the substrate's valence edge.", "work_of_separation_J_per_m2": "The energy to part the interface into two relaxed slabs, with the film still strained.", "shortest_distance_across_A": "The shortest distance between an atom of the substrate and one of the film.", "interface_dipole_eV": "How far joining raises the film's levels against the substrate's, from where a common vacuum level puts them."}, "search": ["the learned potential PET-MAD, with D3's dispersion, relaxed 32 placings, and has a work of separation of 1.07 J/m² for this one", "GeS ends, before relaxing and in one cell of its face, in GeS, GeS at 2.5 Å", "PdHg ends, before relaxing and in one cell of its face, in PdHg, PdHg at 2.1 Å", "PdHg's (110) is (100) on the fcc-like axes that are often used for it"], "other_endings": [], "bonding": "shortest distance across 2.49 Å (Pd–Ge, the film's atom first); contacts within 1.17 times their covalent radii and 0.7 Å of both atoms' shortest: Pd–Ge 6.3 per nm² at 2.49 Å", "structure": {"cell_A": [[3.602, 0.0, 0.0], [0.0, 4.409, 0.0], [0.0, 0.0, 51.2]], "symbols": "Ge S S Ge Ge S S Ge Ge S S Ge Ge S S Ge Ge S S Ge Pd Hg Pd Hg Pd Hg Pd Hg Pd Hg Pd Hg", "substrate_atoms": 20, "positions_from_the_learned_potential_A": [[2.7, 2.65, 6.85], [0.9, 4.25, 7.16], [2.7, 2.06, 9.19], [0.9, 0.46, 9.49], [2.7, 3.83, 12.21], [0.9, 2.24, 12.51], [2.7, 0.03, 14.58], [0.9, 1.63, 14.87], [2.7, 2.78, 17.47], [0.9, 4.38, 17.77], [2.7, 2.17, 19.84], [0.9, 0.58, 20.13], [2.7, 3.83, 22.73], [0.9, 2.24, 23.03], [2.7, 0.03, 25.1], [0.9, 1.63, 25.39], [2.71, 2.61, 28.07], [0.91, 4.17, 28.5], [2.71, 1.97, 30.41], [0.91, 0.43, 30.86], [0.91, 2.35, 44.03], [2.72, 0.14, 44.35], [0.92, 0.15, 41.99], [2.72, 2.35, 41.96], [0.92, 2.35, 39.8], [2.72, 0.14, 39.81], [0.92, 0.14, 37.64], [2.72, 2.35, 37.63], [0.91, 2.35, 35.46], [2.71, 0.15, 35.47], [0.91, 0.13, 33.31], [2.71, 2.37, 33.24]], "relaxed_positions_A": [[2.7, 2.65, 6.85], [0.9, 4.25, 7.16], [2.7, 2.06, 9.19], [0.9, 0.46, 9.49], [2.7, 3.83, 12.21], [0.9, 2.24, 12.51], [2.7, 0.03, 14.58], [0.9, 1.63, 14.87], [2.7, 2.78, 17.47], [0.9, 4.38, 17.77], [2.7, 2.17, 19.84], [0.9, 0.58, 20.13], [2.7, 3.83, 22.73], [0.9, 2.24, 23.03], [2.7, 0.03, 25.1], [0.9, 1.63, 25.39], [2.71, 2.62, 28.01], [0.91, 4.17, 28.44], [2.71, 1.97, 30.37], [0.91, 0.44, 30.85], [0.91, 2.37, 44.03], [2.71, 0.16, 44.35], [0.91, 0.17, 41.99], [2.71, 2.37, 41.96], [0.92, 2.37, 39.8], [2.72, 0.16, 39.81], [0.92, 0.18, 37.62], [2.72, 2.38, 37.63], [0.91, 2.41, 35.46], [2.72, 0.2, 35.48], [0.91, 0.27, 33.34], [2.72, 2.47, 33.24]], "largest_force_eV_per_A": 0.016}, "run_times": ["structure search with the learned potential PET-MAD and D3 (32 atoms): 118 s on 16 vCPUs (Intel Xeon).", "r²SCAN+rVV10 potentials and edges of a bulk crystal in our DFT code (8 atoms): 6 s on 16 vCPUs (Intel Xeon).", "HSE06 band edges of a bulk crystal in our DFT code (8 atoms): 6 s on 16 vCPUs (AMD EPYC).", "r²SCAN+rVV10 relaxation of a slab in our DFT code, 3 runs (12 to 32 atoms): 41 to 112 s each on 16 vCPUs (Intel Xeon).", "r²SCAN+rVV10 single point of a slab in our DFT code, 3 runs (12 to 32 atoms): 25 to 161 s each on 16 vCPUs (Intel Xeon)."]}